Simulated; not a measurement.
{"formula": "Rb2NaAsO4", "space_group": "P2_1/m", "property": "band gap", "method": {"name": "HSE06, without phonons or spin–orbit coupling, but for the values that name the coupling", "program": "dft", "known_error": "In our tests on crystals other than halides to which it gave 4 to 6 eV, HSE06 missed 14 measured band gaps by 0.4 eV on average, nearly always too narrow, and 28 edges of absorption by as much, either way."}, "notes": ["Coordinates of k are in the reciprocal axes of the conventional cell."], "structure": {"cell": {"a": 5.884, "b": 5.983, "c": 7.928, "beta": 92.35}, "sites": [["Rb", "2e", 0.1581, 0.25, 0.1827], ["Rb", "2e", 0.7007, 0.25, 0.4925], ["Na", "2e", 0.6365, 0.25, 0.9763], ["As", "2e", 0.2133, 0.25, 0.7466], ["O", "2e", 0.2034, 0.25, 0.5329], ["O", "2e", 0.9469, 0.25, 0.8206], ["O", "4f", 0.3581, 0.022, 0.8209]], "relaxed_in": "r²SCAN", "starting_structure": "a guess, made by putting other elements into another crystal's structure, and relaxing or resizing it with learned potentials"}, "values": {"band_gap_eV": 5.46, "gap_type": "indirect, but nearly direct", "valence_top_at": "zone-boundary point k = (0.5, 0, −0.5)", "conduction_bottom_at": "Γ", "least_direct_gap_eV": 5.48, "least_direct_gap_at": "Γ", "band_gap_with_spin_orbit_eV": 5.46}, "ground_state": {"method": "r²SCAN", "program": "dft", "energy_above_hull_meV_per_atom": 0, "band_gap_eV": 4.4, "magnetic_order": "none"}, "notes_on_the_results": {"notes": ["Spin–orbit coupling doesn't change the gap in r²SCAN on this structure, and so is taken not to change HSE06's."]}, "run_times": {"this_property": ["HSE06 single point with band energies (16 atoms, 24 k-points, bands at 5 k-points): 15 s on 16 vCPUs (AMD EPYC).", "r²SCAN+SOC single point with band energies (16 atoms, 36 k-points, with a search for the band edges over many further k-points): 14 s on 16 vCPUs (AMD EPYC).", "Together these used 7.7 vCPU-minutes.", "Of these, the runs added for a study of the band edges with spin–orbit coupling (methods run: r²SCAN+SOC) used 3.7 vCPU-minutes.", "A calculation may also rest on runs that weren't added for it."]}}